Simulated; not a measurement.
{"property": "how strain changes a point defect's energies", "host": "hexagonal La2O3", "formula": "La2O3", "defect": "an interstitial H", "symbol": "H_i", "method": "Plane-wave PAW DFT, in a supercell of 120 sites with one k-point away from Γ, Gaussian smearing of 0.01 eV and no symmetry, at 0 K and without vibrations, dispersion or spin–orbit coupling. Each charge starts from its own lowest site, structure and spin, which a search of many sites, rebonded shapes and random moves had found in r²SCAN and HSE06, without strain and with an older build. HSE06 relaxed the atoms to 0.005 eV/Å without strain, and to 0.01 at each strain of the series. DD-r²SCAN and r²SCAN each moved the atoms again, without strain. Each method has its own lattice and elastic constants, and its cutoff's middle is 510 eV in HSE06, 570 eV in DD-r²SCAN and 570 eV in r²SCAN. DD-r²SCAN is a dielectric-dependent global hybrid on r²SCAN, whose 22.5% of exact exchange is the inverse of r²SCAN's optical permittivity. Each relaxed cell was searched for lower electronic states. A strained one starts from the unstrained structure and magnetic order, so another form may come lower under strain. Dipoles come from the stress less the perfect supercell's, averaged over the defect's own symmetry. Charged formation energies have Kumagai and Oba's correction, with r²SCAN's static permittivity and its slope in the strain. Their dipoles take the band edge's own slope, in place of the program's estimated offset.", "known_error": "Against measurements, and as a share of their mean size, HSE06 missed the volumes of 12 dopants in Si, Ge, GaAs and diamond by 20% on average, the pressure shifts of 16 levels in Si, Ge, GaAs and InP by 19%, and the traceless dipoles of 6 defects in Si and diamond by 26%, with every clear sign right. Most of those levels' shifts are largely the band's own. No other host was checked, and so no oxide or nitride.", "definitions": "Strain and stress are positive in tension. The conventional cell's a lies along x and its b in the plane of x and y, and tensors are listed as xx, yy, zz, yz, xz and xy. The elastic dipole is minus the formation energy's slope in the strain, with the atoms' chemical potentials fixed. The relaxation volume is that energy's slope in the pressure, where 1 Å³ is 6.24 meV/GPa. It's the crystal's change of volume at a fixed number of sites. An atom's listed neighbours are only its nearest, and may leave out bonds that are over about a tenth longer. A charged defect's values depend on where its electrons go, and have the Fermi level tied to the valence band's top unless they name the conduction band. Where a strain splits either edge, dipoles and slopes take its mean, while the series takes the highest valence state and the lowest conduction one. In this host two valleys of the valence band's top are nearly level, so its slope is a blend of theirs. Under biaxial strain the crystal is a film on the named plane with a free face, and under uniaxial stress a bar along the named direction with free sides, both by linear elasticity. Slopes are for the printed orientation under each equivalent plane or direction. The series takes at each sign the one that lowers the energy most, as if the defect could turn. Each charge is oriented and turned by itself, so the difference of two charges' printed slopes needn't be a level's. The values hold only for the printed form and its copies under the host's symmetry. Any form on an unlike site or along an unlike bond wasn't strained, though it can lie close in energy and have slopes of the other sign.", "notes": [], "host_crystal": {"space_group": "P-3m1", "a_b_c_Å": {"HSE06": [3.919, 3.919, 6.139], "DD-r²SCAN": [3.923, 3.923, 6.111], "r²SCAN": [3.935, 3.935, 6.127]}, "volume_per_atom_Å3": {"HSE06": 16.33, "DD-r²SCAN": 16.29, "r²SCAN": 16.43}, "bulk_modulus_GPa": {"HSE06": 117, "DD-r²SCAN": 121, "r²SCAN": 116}, "elastic_constants_in_HSE06_GPa": {"C11": 215, "C12": 127, "C13": 83, "C14": 35, "C24": -35, "C33": 138, "C44": 63, "C56": 35, "C66": 44}, "band_gap_eV": {"HSE06": 5.28, "DD-r²SCAN": 6.05, "r²SCAN": 4.23}, "gap_under_pressure_meV_per_GPa": {"HSE06": 5.2, "DD-r²SCAN": 3.0, "r²SCAN": 1.8}, "dipole_to_add_per_unit_charge_for_the_conduction_band_in_HSE06_eV": [3.6, 3.6, -1.3, 0.0, 0.0, 0.0]}, "states": [{"charge": 1, "net_spin_μB": 0, "structure_in_HSE06": {"point_group_within_0.1_Å": "m", "in_words": "One H lies between the sites, with 1 O at 0.97 Å.", "nearest_atoms_Å": ["H 0.00 0.00 0.00", "O -0.52 0.30 0.76"]}, "Bader_charges_and_volumes_in_HSE06": "H +0.52 e and 1.8 Å³; the perfect host's La +2.13 e and 18.6 Å³; the perfect host's O -1.42 e and 14.8 Å³", "elastic_dipole_eV": {"HSE06": [4.3, 7.1, 3.5, -0.7, 1.3, 2.4], "DD-r²SCAN": [4.3, 7.0, 3.3, -0.6, 1.0, 2.4], "r²SCAN": [3.7, 6.4, 3.8, -0.6, 1.1, 2.3]}, "relaxation_volume_Å3": {"HSE06": 5.9, "DD-r²SCAN": 5.5, "r²SCAN": 5.9}, "relaxation_volume_with_the_Fermi_level_at_the_conduction_band_Å3": {"HSE06": 6.8, "DD-r²SCAN": 6.0, "r²SCAN": 6.2}, "slopes_of_the_formation_energy": {"meV_per_%_of_biaxial_strain": {"(0 0 1)": {"HSE06": -72, "DD-r²SCAN": -71, "r²SCAN": -52}}, "meV_per_%_of_strain_under_uniaxial_stress": {"[1 0 0], [0 1 0]": {"HSE06": 4, "DD-r²SCAN": 4, "r²SCAN": 7}, "[1 1 0]": {"HSE06": -45, "DD-r²SCAN": -48, "r²SCAN": -43}}}}, {"charge": -1, "net_spin_μB": 0, "structure_in_HSE06": {"point_group_within_0.1_Å": "-3m", "in_words": "One H lies between the sites, with 6 O at 2.55 Å, 6 La at 2.65 Å and 2 O at 3.03 Å.", "nearest_atoms_Å": ["H 0.00 0.00 0.00", "O 2.06 -1.19 0.93", "O 2.06 1.19 -0.93", "O 0.00 2.37 0.94", "O 0.00 -2.37 -0.94", "O -2.06 -1.19 0.93", "O -2.06 1.19 -0.93", "La 1.90 1.09 1.49", "La 0.00 -2.19 1.49", "La -1.90 1.09 1.49", "La 1.90 -1.09 -1.49", "La 0.00 2.19 -1.49", "La -1.90 -1.09 -1.49", "O 0.00 -0.01 3.03", "O 0.00 0.01 -3.03"]}, "Bader_charges_and_volumes_in_HSE06": "H -0.60 e and 7.6 Å³", "elastic_dipole_eV": {"HSE06": [5.1, 5.1, 0.9, 0.0, 0.0, 0.0], "DD-r²SCAN": [5.1, 5.1, 0.5, 0.0, 0.0, 0.0], "r²SCAN": [5.4, 5.4, 0.0, 0.0, 0.0, 0.0]}, "relaxation_volume_Å3": {"HSE06": 3.5, "DD-r²SCAN": 2.9, "r²SCAN": 2.7}, "relaxation_volume_with_the_Fermi_level_at_the_conduction_band_Å3": {"HSE06": 2.6, "DD-r²SCAN": 2.5, "r²SCAN": 2.4}, "slopes_of_the_formation_energy": {"meV_per_%_of_biaxial_strain": {"(0 0 1)": {"HSE06": -92, "DD-r²SCAN": -96, "r²SCAN": -108}}, "meV_per_%_of_strain_under_uniaxial_stress": {"[1 0 0], [1 1 0], [0 1 0]": {"HSE06": -16, "DD-r²SCAN": -18, "r²SCAN": -21}}}}], "levels": [{"transition": "(+1/-1)", "above_the_valence_band_eV": {"HSE06": 3.33, "DD-r²SCAN": 3.75, "r²SCAN": 2.55}, "growth_of_its_distance_from_the_valence_band_meV_per_GPa": {"HSE06": -8, "DD-r²SCAN": -8, "r²SCAN": -10}, "growth_of_its_distance_from_the_conduction_band_meV_per_GPa": {"HSE06": 13, "DD-r²SCAN": 11, "r²SCAN": 12}}], "agreement_of_the_methods": "Each of the defect's volumes and slopes has 3 methods. Of the 10 that aren't close to zero, they agree on every sign, and their range is a median 15% of the largest size. They agree on the order of the charges' volumes.", "series_in_HSE06": {"hydrostatic_pressure": {"volume_change_%": [-1.5, 0.0, 1.5], "pressure_GPa": [1.81, 0.0, -1.7], "band_gap_eV": [5.284, 5.28, 5.272], "charge_+1": {"change_in_formation_energy_meV": [66, 0, -68], "the_same_at_the_conduction_band_meV": [71, 0, -76], "mean_distance_from_H_to_its_1_nearest_O_Å": [0.968, 0.968, 0.967]}, "charge_-1": {"change_in_formation_energy_meV": [34, 0, -39], "mean_distance_from_H_to_its_6_nearest_O_Å": [2.543, 2.551, 2.559]}, "(+1/-1)_above_the_valence_band_eV": [3.317, 3.347]}, "biaxial_strain_on_(0 0 1)": {"strain_%": [-2.0, -1.0, 0.0, 1.0, 2.0], "stress_GPa": [-5.24, -2.52, 0.0, 2.3, 4.39], "volume_change_per_unit_strain": 0.79, "band_gap_eV": [5.377, 5.353, 5.28, 5.163, 5.05], "rise_of_the_valence_top_beyond_its_mean_slope_meV": [62, 15, 0, 29, 56], "charge_+1": {"change_in_formation_energy_meV": [194, 84, 0, -45, -100], "the_same_at_the_conduction_band_meV": [292, 157, 0, -162, -330], "mean_distance_from_H_to_its_1_nearest_O_Å": [0.969, 0.968, 0.968, 0.967, 0.966]}, "charge_-1": {"change_in_formation_energy_meV": [136, 81, 0, -117, -227], "mean_distance_from_H_to_its_6_nearest_O_Å": [2.515, 2.533, 2.551, 2.569, 2.587]}}, "uniaxial_stress_along_[1 0 0]_unless_another_is_named": {"strain_%": [-1.0, 0.0, 1.0], "stress_GPa": [-0.83, 0.0, 0.81], "volume_change_per_unit_strain": 0.13, "band_gap_eV": [5.257, 5.28, 5.249], "rise_of_the_valence_top_beyond_its_mean_slope_meV": [35, 0, 14], "charge_+1": {"direction": ["[1 0 0]", null, "[1 1 0]"], "change_in_formation_energy_meV": [32, 0, -28], "the_same_at_the_conduction_band_meV": [10, 0, -59], "mean_distance_from_H_to_its_1_nearest_O_Å": [0.968, 0.968, 0.969]}, "charge_-1": {"change_in_formation_energy_meV": [-21, 0, -28], "mean_distance_from_H_to_its_6_nearest_O_Å": [2.548, 2.551, 2.554]}}}, "run_times": ["HSE06 relaxation and search for lower states of the perfect supercell, in the DFT code (120 atoms): 48 s on one H200.", "HSE06 relaxation and search for lower states, in the DFT code, 2 runs (121 atoms): 32 s each on one H200.", "HSE06 relaxations and searches for lower states under strain of the perfect supercell, in the DFT code, 4 runs (120 atoms): 49 to 87 s each on one H200.", "HSE06 relaxations and searches for lower states under strain, in the DFT code (121 atoms): 191 s on one H100.", "HSE06 relaxations and searches for lower states under strain, in the DFT code (121 atoms): 197 s on one H200.", "DD-r²SCAN relaxation and search for lower states of the perfect supercell, in the DFT code (120 atoms): 39 s on one H200.", "DD-r²SCAN relaxation and search for lower states, in the DFT code, 2 runs (121 atoms): 43 to 56 s each on one H200.", "r²SCAN relaxation and search for lower states of the perfect supercell, in the DFT code (120 atoms): 177 s on 8 vCPUs (AMD EPYC).", "r²SCAN relaxation and search for lower states, in the DFT code, 2 runs (121 atoms): 207 to 208 s each on 8 vCPUs (AMD EPYC)."]}